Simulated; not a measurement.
{"material": "Cmc2₁ BaZnF₄(010) on Fd-3m Lu₂Sn₂O₇(110)", "family": "junctions of semiconductors and insulators", "design": {"substrate": "Lu2Sn2O7", "film": "BaZnF4", "fit": 1}, "method": "One abrupt interface between two stoichiometric slabs in vacuum, at 0 K, with the film strained to the substrate. Indices are on the axes of each space group's standard setting. Each crystal was relaxed beforehand in r²SCAN+rVV10 in VASP. The learned potential PET-MAD ranked its faces and endings, and with D3 chose the arrangement, and but for magnetic metals and some other magnets set the film's thinning and inner displacements and each slab's far face, which DFT holds as they are. r²SCAN+rVV10 in our DFT code (PAW, 480 eV, dipole correction) relaxed up to 6 Å on each side of the interface, and the same atoms of each slab alone, for up to three pairs of endings. The values are those of the pair with the highest work of separation less the cost of its two cuts, which is the potential's less what the bare slabs gain in DFT. Band edges are those of the unstrained bulk crystals in HSE06, plus any spin–orbit shift from r²SCAN in VASP, lined up by the atoms' potentials in each slab's middle, and followed to the interface along any field there.", "check_against_measurements": {"summary": "The valence offsets were compared with published measurements on 103 pairs, whatever face was measured, and the conduction offsets on 40, many of them derived from measured gaps. They were 0.91 and 0.93 eV off (root mean square). Half of the valence offsets were within 0.38 eV, but 19 missed by over 1 eV, and the worst by 3.9 eV. Sorted afterwards, those with a face that is said to be made neutral by a partly filled plane, or with a warning of a field, did no better than predicting no change, and those with a gap of over 6 eV were about 1.2 eV off. The work and the dipole are unchecked. About a fifth of the library was added after this comparison: most of its magnets, ordered alloys and semimetals, every crystal of over 24 atoms, and those with Pr, Nd or a noble gas.", "properties": {"valence offset": {"bar": "missed, with a mean error in a change of 0.92 eV, against a bar of 0.35 and 1.76 for predicting no change", "least_change_taken_as_resolved": "0.95 eV"}, "conduction offset": {"bar": "missed, with a mean error in a change of 0.70 eV, against a bar of 0.35 and 1.42 for predicting no change", "least_change_taken_as_resolved": "0.95 eV"}}}, "known_limit": "Where our DFT code holds a lanthanide's 4f shell in the core, it uses pslibrary's PAW files with an added f projector. That projector was set by agreement with VASP, so a repeat in VASP isn't wholly independent. Our DFT code often warns that a k-mesh, which is shifted off Γ, lacks the crystal's symmetry. For 107 bulk crystals with that warning, the HSE06 gaps were within 0.1 eV of VASP's. Its effect on the slabs is untested.", "warnings": ["The 4f electrons of Lu are held in the core, as for a trivalent atom, by pslibrary's PAW files with an added f projector that was set by agreement with VASP.", "Nothing tests how far the two crystals would react in time, or whether this interface could be grown. Other faces, endings or oxygen contents can give very different values."], "caution": "Some of these results are doubtful; see the notes after them.", "substrate": {"formula": "Lu2Sn2O7", "space_group": "Fd-3m", "lattice_lengths_A": [10.24, 10.24, 10.24], "face": "(110)", "cells_in_the_ending": 1, "outer_planes_before_relaxing": "LuSnO₂, O₂ at 0.5 Å, Lu₂Sn₂O₆ at 2.0 Å (the cut goes through a plane of Lu₂Sn₂O₄, and leaves it partly filled, with LuSnO₂)", "on_the_relaxed_bare_face": "each element's outermost atom lies at a depth of 0.0 Å for O, 0.1 Å for Sn and 0.3 Å for Lu", "hse06_gap_eV": 4.45, "r2scan_rvv10_gap_without_spin_orbit_coupling_eV": 3.46, "spin_orbit_coupling_included": true, "bare_ionisation_energy_eV": 7.24, "bare_electron_affinity_eV": 2.79}, "film": {"formula": "BaZnF4", "space_group": "Cmc2_1", "lattice_lengths_A": [4.213, 14.326, 5.765], "face": "(010)", "cells_in_the_ending": 1, "outer_planes_before_relaxing": "F, F at 0.4 Å, Ba at 0.8 Å, ZnF at 1.7 Å", "on_the_relaxed_bare_face": "each element's outermost atom lies at a depth of 0.0 Å for F, 0.9 Å for Ba and 1.4 Å for Zn", "note": "The lattice lengths are the unstrained crystal's, and the bare levels the strained film's.", "hse06_gap_eV": 7.17, "r2scan_rvv10_gap_without_spin_orbit_coupling_eV": 5.39, "spin_orbit_coupling_included": true, "bare_ionisation_energy_eV": 8.99, "bare_electron_affinity_eV": 1.82}, "fit": "3 cells of BaZnF₄(010) on 1 of Lu₂Sn₂O₇(110), with [10-1] along [1-10], in 74.1 Å² and 218 atoms; the film is strained by +2.6% and −0.8% in the plane and −0.5% along its normal", "values": {"valence_offset_eV": -1.77, "conduction_offset_eV": 0.95, "work_of_separation_J_per_m2": 0.76, "shortest_distance_across_A": 2.12, "interface_dipole_eV": -0.02, "alignment": "straddling (type I), with the lower conduction edge in Lu₂Sn₂O₇ and the higher valence edge in Lu₂Sn₂O₇"}, "standard_errors": {}, "definitions": {"valence_offset_eV": "The film's valence edge less the substrate's.", "conduction_offset_eV": "The film's conduction edge less the substrate's.", "work_of_separation_J_per_m2": "The energy to part the interface into two relaxed slabs, with the film still strained.", "shortest_distance_across_A": "The shortest distance between an atom of the substrate and one of the film.", "interface_dipole_eV": "How far joining raises the film's levels against the substrate's, from where a common vacuum level puts them."}, "search": ["the learned potential PET-MAD, with D3's dispersion, relaxed 32 placings, and has a work of separation of 0.77 J/m² for this one", "Lu₂Sn₂O₇ ends, before relaxing and in one cell of its face, in LuSnO₂, O₂ at 0.5 Å, Lu₂Sn₂O₆ at 2.0 Å (the cut goes through a plane of Lu₂Sn₂O₄, and leaves it partly filled, with LuSnO₂)", "BaZnF₄ ends, before relaxing and in one cell of its face, in F, F at 0.4 Å, Ba at 0.8 Å, ZnF at 1.7 Å"], "other_endings": [], "bonding": "shortest distance across 2.12 Å (F–Sn, the film's atom first); contacts within 1.17 times their covalent radii and 0.7 Å of both atoms' shortest: F–Sn 1.3 per nm² at 2.12 Å, F–Lu 2.7 per nm² at 2.19–2.22 Å, Ba–O 2.7 per nm² at 2.59–2.80 Å", "structure": {"cell_A": [[7.241, 0.0, 0.0], [0.0, 10.24, 0.0], [0.0, 0.0, 53.76]], "symbols": "O O Lu Sn O O Lu Lu Sn Sn O O O O O O O O O O Lu Lu Sn Sn O O O O Lu Lu Sn Sn O O O O O O O O O O Lu Lu Sn Sn O O O O Lu Lu Sn Sn O O O O O O O O O O Lu Lu Sn Sn O O O O Lu Lu Sn Sn O O O O O O O O O O Lu Lu Sn Sn O O O O Lu Lu Sn Sn O O O O O O O O Lu Sn O O F F Ba Zn F F F F Zn Ba F F F F Ba Zn F F F F Zn Ba F F F F Ba Zn F F F F Zn Ba F F F F Ba Zn F F F F Zn Ba F F F F Ba Zn F F F F Zn Ba F F F F Ba Zn F F F F Zn Ba F F F F Ba Zn F F F F Zn Ba F F F F Ba Zn F F F F Zn Ba F F F F Ba Zn F F F F Zn Ba F F", "substrate_atoms": 110, "positions_from_the_learned_potential_A": [[5.52, 7.59, 6.95], [1.72, 7.59, 6.95], [3.62, 8.93, 7.26], [7.24, 8.69, 7.15], [1.47, 10.15, 7.29], [5.76, 10.15, 7.29], [1.82, 6.45, 8.96], [5.42, 6.45, 8.96], [1.73, 1.21, 8.81], [5.51, 1.21, 8.81], [3.62, 7.94, 9.05], [7.24, 5.31, 9.01], [7.24, 2.2, 8.74], [3.62, 0.84, 8.3], [7.24, 8.06, 9.02], [3.62, 5.1, 8.8], [1.66, 0.01, 10.44], [2.06, 2.61, 10.26], [5.17, 2.61, 10.26], [5.58, 0.01, 10.44], [7.24, 3.9, 10.57], [3.62, 8.85, 10.95], [0.0, 9.01, 10.76], [3.62, 3.92, 10.49], [5.68, 7.73, 11.07], [5.18, 5.11, 11.0], [2.05, 5.11, 11.0], [1.56, 7.73, 11.07], [5.41, 1.36, 12.52], [1.83, 1.36, 12.51], [5.45, 6.37, 12.56], [1.79, 6.37, 12.56], [7.24, 2.58, 12.49], [3.62, 0.04, 12.59], [3.62, 7.31, 12.59], [7.24, 5.46, 12.57], [3.62, 2.96, 12.45], [0.0, 9.95, 12.53], [5.19, 5.12, 14.12], [5.67, 7.68, 14.12], [1.57, 7.68, 14.12], [2.05, 5.12, 14.12], [3.62, 8.96, 14.36], [0.0, 3.84, 14.36], [3.62, 3.84, 14.36], [0.0, 8.96, 14.36], [2.05, 2.56, 14.6], [1.57, 0.0, 14.6], [5.67, 10.24, 14.6], [5.19, 2.56, 14.6], [1.81, 6.4, 16.17], [5.43, 6.4, 16.17], [1.81, 1.28, 16.17], [5.43, 1.28, 16.17], [3.62, 7.68, 16.17], [0.0, 5.12, 16.17], [0.0, 2.22, 16.17], [3.62, 0.34, 16.17], [0.0, 8.02, 16.17], [3.62, 4.78, 16.17], [1.57, 0.0, 17.74], [2.05, 2.56, 17.74], [5.19, 2.56, 17.74], [5.67, 0.0, 17.74], [0.0, 3.84, 17.98], [3.62, 8.96, 17.98], [0.0, 8.96, 17.98], [3.62, 3.84, 17.98], [5.67, 7.68, 18.22], [5.19, 5.12, 18.22], [2.05, 5.12, 18.22], [1.57, 7.68, 18.22], [5.39, 1.37, 19.84], [1.83, 1.36, 19.8], [5.45, 6.37, 19.77], [1.81, 6.38, 19.78], [7.23, 2.58, 19.83], [3.62, 0.04, 19.74], [3.63, 7.31, 19.74], [0.01, 5.46, 19.79], [3.6, 2.96, 19.9], [7.23, 9.96, 19.79], [5.18, 5.1, 21.32], [5.69, 7.74, 21.24], [1.58, 7.75, 21.25], [2.11, 5.16, 21.37], [3.62, 8.85, 21.41], [7.23, 3.91, 21.76], [3.62, 3.92, 21.88], [0.02, 9.03, 21.56], [2.0, 2.68, 22.09], [1.67, 0.06, 21.84], [5.57, 0.01, 21.89], [5.14, 2.58, 22.07], [1.85, 6.5, 23.41], [5.47, 6.51, 23.26], [1.66, 1.25, 23.48], [5.45, 1.16, 23.54], [3.63, 7.99, 23.35], [0.04, 5.31, 23.28], [7.15, 2.2, 23.66], [3.55, 0.98, 24.1], [0.03, 8.06, 23.28], [3.68, 5.09, 23.61], [1.29, 10.12, 24.88], [5.64, 9.98, 25.0], [3.4, 9.14, 25.22], [7.16, 8.58, 25.2], [5.85, 7.06, 25.3], [1.71, 7.58, 25.43], [4.8, 2.19, 46.81], [2.44, 0.52, 46.36], [4.86, 9.91, 45.87], [5.89, 2.96, 45.39], [7.02, 1.2, 45.12], [4.36, 1.88, 44.3], [1.87, 0.12, 43.64], [4.54, 9.68, 42.95], [3.39, 1.19, 42.73], [7.19, 1.32, 41.93], [4.69, 2.1, 41.58], [2.41, 0.51, 41.15], [3.62, 3.92, 39.73], [3.48, 8.93, 39.31], [3.57, 1.32, 38.95], [7.01, 1.2, 38.14], [5.74, 2.86, 37.96], [5.46, 0.11, 37.28], [0.63, 1.81, 36.48], [3.33, 1.15, 35.81], [2.18, 2.91, 35.62], [5.99, 3.03, 34.81], [5.9, 0.39, 34.45], [3.62, 9.05, 34.03], [4.83, 2.21, 32.61], [2.28, 0.39, 32.19], [4.78, 9.87, 31.83], [5.77, 2.97, 31.0], [6.94, 1.14, 30.77], [4.24, 1.86, 30.15], [1.89, 0.0, 29.38], [2.0, 2.61, 28.75], [3.47, 1.19, 28.44], [5.04, 5.01, 26.7], [4.68, 2.32, 27.36], [2.79, 0.06, 27.01], [7.21, 9.01, 46.81], [4.85, 7.35, 46.36], [0.03, 6.5, 45.87], [1.06, 9.78, 45.39], [2.2, 8.03, 45.12], [6.78, 8.71, 44.3], [4.28, 6.94, 43.64], [6.95, 6.27, 42.95], [5.8, 8.02, 42.73], [2.37, 8.15, 41.93], [7.1, 8.93, 41.58], [4.83, 7.34, 41.15], [6.03, 0.51, 39.73], [5.9, 5.51, 39.31], [5.99, 8.15, 38.95], [2.19, 8.03, 38.14], [0.92, 9.69, 37.96], [0.63, 6.93, 37.28], [3.05, 8.63, 36.48], [5.74, 7.98, 35.81], [4.6, 9.73, 35.62], [1.16, 9.86, 34.81], [1.07, 7.22, 34.45], [6.03, 5.63, 34.03], [7.24, 9.04, 32.61], [4.69, 7.22, 32.19], [7.19, 6.43, 31.89], [0.98, 9.74, 31.04], [2.18, 7.96, 30.97], [6.87, 8.48, 30.01], [4.28, 6.91, 29.38], [4.89, 9.9, 28.88], [5.61, 8.07, 28.45], [7.02, 1.33, 27.91], [7.06, 9.01, 27.26], [4.17, 8.04, 27.0], [2.38, 5.6, 46.81], [0.03, 3.93, 46.36], [2.45, 3.08, 45.87], [3.48, 6.37, 45.39], [4.61, 4.61, 45.12], [1.95, 5.29, 44.3], [6.7, 3.53, 43.64], [2.12, 2.86, 42.95], [0.98, 4.61, 42.73], [4.78, 4.74, 41.93], [2.28, 5.51, 41.58], [7.24, 3.93, 41.15], [1.21, 7.33, 39.73], [1.07, 2.1, 39.31], [1.16, 4.73, 38.95], [4.6, 4.61, 38.14], [3.33, 6.27, 37.96], [3.05, 3.52, 37.28], [5.46, 5.22, 36.48], [0.91, 4.57, 35.81], [7.01, 6.32, 35.62], [3.57, 6.44, 34.81], [3.48, 3.81, 34.45], [1.21, 2.22, 34.03], [2.41, 5.63, 32.61], [7.1, 3.81, 32.19], [2.36, 3.03, 31.83], [3.43, 6.26, 31.05], [4.5, 4.56, 31.0], [1.73, 5.36, 30.01], [6.73, 3.63, 29.4], [6.78, 6.41, 28.2], [1.1, 4.38, 28.36], [1.93, 7.7, 28.26], [2.55, 5.27, 27.43], [0.08, 3.7, 26.84]], "relaxed_positions_A": [[5.52, 7.59, 6.95], [1.72, 7.59, 6.95], [3.62, 8.93, 7.26], [7.24, 8.69, 7.15], [1.47, 10.15, 7.29], [5.76, 10.15, 7.29], [1.82, 6.45, 8.96], [5.42, 6.45, 8.96], [1.73, 1.21, 8.81], [5.51, 1.21, 8.81], [3.62, 7.94, 9.05], [7.24, 5.31, 9.01], [7.24, 2.2, 8.74], [3.62, 0.84, 8.3], [7.24, 8.06, 9.02], [3.62, 5.1, 8.8], [1.66, 0.01, 10.44], [2.06, 2.61, 10.26], [5.17, 2.61, 10.26], [5.58, 0.01, 10.44], [7.24, 3.9, 10.57], [3.62, 8.85, 10.95], [0.0, 9.01, 10.76], [3.62, 3.92, 10.49], [5.68, 7.73, 11.07], [5.18, 5.11, 11.0], [2.05, 5.11, 11.0], [1.56, 7.73, 11.07], [5.41, 1.36, 12.52], [1.83, 1.36, 12.51], [5.45, 6.37, 12.56], [1.79, 6.37, 12.56], [7.24, 2.58, 12.49], [3.62, 0.04, 12.59], [3.62, 7.31, 12.59], [7.24, 5.46, 12.57], [3.62, 2.96, 12.45], [0.0, 9.95, 12.53], [5.19, 5.12, 14.12], [5.67, 7.68, 14.12], [1.57, 7.68, 14.12], [2.05, 5.12, 14.12], [3.62, 8.96, 14.36], [0.0, 3.84, 14.36], [3.62, 3.84, 14.36], [0.0, 8.96, 14.36], [2.05, 2.56, 14.6], [1.57, 0.0, 14.6], [5.67, 10.24, 14.6], [5.19, 2.56, 14.6], [1.81, 6.4, 16.17], [5.43, 6.4, 16.17], [1.81, 1.28, 16.17], [5.43, 1.28, 16.17], [3.62, 7.68, 16.17], [0.0, 5.12, 16.17], [0.0, 2.22, 16.17], [3.62, 0.34, 16.17], [0.0, 8.02, 16.17], [3.62, 4.78, 16.17], [1.57, 0.0, 17.74], [2.05, 2.56, 17.74], [5.19, 2.56, 17.74], [5.67, 0.0, 17.74], [0.0, 3.84, 17.98], [3.62, 8.96, 17.98], [0.0, 8.96, 17.98], [3.62, 3.84, 17.98], [5.67, 7.68, 18.22], [5.19, 5.12, 18.22], [2.05, 5.12, 18.22], [1.57, 7.68, 18.22], [5.39, 1.37, 19.8], [1.82, 1.34, 19.74], [5.45, 6.37, 19.76], [1.81, 6.38, 19.77], [7.24, 2.58, 19.81], [3.62, 0.05, 19.71], [3.63, 7.33, 19.73], [0.02, 5.44, 19.78], [3.6, 2.93, 19.89], [7.23, 9.99, 19.78], [5.19, 5.1, 21.31], [5.69, 7.75, 21.22], [1.59, 7.77, 21.23], [2.12, 5.18, 21.35], [3.62, 8.85, 21.37], [7.24, 3.92, 21.72], [3.63, 3.92, 21.85], [0.02, 9.05, 21.53], [1.98, 2.72, 22.1], [1.68, 0.08, 21.8], [5.55, 0.01, 21.84], [5.16, 2.6, 22.05], [1.86, 6.51, 23.34], [5.48, 6.53, 23.2], [1.66, 1.26, 23.44], [5.44, 1.15, 23.49], [3.63, 8.0, 23.3], [0.05, 5.36, 23.19], [7.14, 2.18, 23.63], [3.54, 0.98, 24.08], [0.04, 8.06, 23.23], [3.7, 5.13, 23.58], [1.31, 10.12, 24.83], [5.62, 9.96, 24.94], [3.39, 9.15, 25.16], [7.17, 8.58, 25.14], [5.87, 7.05, 25.24], [1.73, 7.6, 25.38], [4.77, 2.18, 46.74], [2.41, 0.52, 46.28], [4.84, 9.91, 45.8], [5.86, 2.96, 45.32], [7.0, 1.2, 45.05], [4.34, 1.88, 44.22], [1.84, 0.11, 43.56], [4.51, 9.68, 42.88], [3.36, 1.19, 42.66], [7.17, 1.32, 41.86], [4.66, 2.1, 41.5], [2.39, 0.51, 41.08], [3.59, 3.92, 39.66], [3.46, 8.92, 39.24], [3.55, 1.32, 38.87], [6.99, 1.2, 38.07], [5.72, 2.86, 37.88], [5.44, 0.1, 37.21], [0.61, 1.81, 36.4], [3.3, 1.15, 35.73], [2.16, 2.91, 35.54], [5.96, 3.03, 34.74], [5.87, 0.39, 34.38], [3.59, 9.04, 33.95], [4.8, 2.21, 32.53], [2.25, 0.39, 32.11], [4.75, 9.86, 31.73], [5.75, 2.96, 30.93], [6.91, 1.13, 30.7], [4.22, 1.86, 30.08], [1.85, 0.0, 29.29], [1.97, 2.61, 28.69], [3.44, 1.19, 28.38], [5.01, 5.02, 26.59], [4.66, 2.32, 27.31], [2.82, 0.04, 26.94], [7.18, 9.01, 46.74], [4.83, 7.34, 46.28], [0.01, 6.5, 45.8], [1.04, 9.78, 45.32], [2.17, 8.02, 45.05], [6.75, 8.7, 44.22], [4.26, 6.94, 43.56], [6.93, 6.27, 42.88], [5.78, 8.02, 42.66], [2.34, 8.15, 41.86], [7.08, 8.92, 41.5], [4.8, 7.34, 41.08], [6.01, 0.5, 39.66], [5.87, 5.51, 39.24], [5.96, 8.15, 38.87], [2.16, 8.02, 38.07], [0.89, 9.69, 37.88], [0.61, 6.93, 37.21], [3.02, 8.63, 36.4], [5.72, 7.98, 35.73], [4.57, 9.73, 35.54], [1.13, 9.85, 34.74], [1.04, 7.22, 34.38], [6.01, 5.63, 33.95], [7.21, 9.04, 32.53], [4.66, 7.22, 32.11], [7.17, 6.42, 31.8], [0.96, 9.73, 30.96], [2.17, 7.97, 30.9], [6.85, 8.48, 29.95], [4.26, 6.93, 29.31], [4.87, 9.9, 28.84], [5.6, 8.07, 28.37], [6.99, 1.33, 27.85], [7.04, 9.0, 27.21], [4.17, 8.04, 26.92], [2.36, 5.6, 46.74], [0.0, 3.93, 46.28], [2.42, 3.08, 45.8], [3.45, 6.37, 45.32], [4.58, 4.61, 45.05], [1.92, 5.29, 44.22], [6.67, 3.53, 43.56], [2.1, 2.85, 42.88], [0.95, 4.6, 42.66], [4.76, 4.73, 41.86], [2.25, 5.51, 41.5], [7.21, 3.92, 41.08], [1.18, 7.33, 39.66], [1.04, 2.1, 39.24], [1.13, 4.73, 38.87], [4.57, 4.61, 38.07], [3.31, 6.27, 37.88], [3.02, 3.52, 37.21], [5.43, 5.22, 36.4], [0.89, 4.56, 35.73], [6.98, 6.32, 35.54], [3.55, 6.44, 34.74], [3.46, 3.8, 34.38], [1.18, 2.22, 33.95], [2.39, 5.62, 32.53], [7.08, 3.8, 32.11], [2.33, 3.02, 31.73], [3.41, 6.26, 30.96], [4.48, 4.56, 30.95], [1.72, 5.37, 29.96], [6.71, 3.62, 29.34], [6.77, 6.39, 28.15], [1.07, 4.39, 28.29], [1.93, 7.7, 28.17], [2.54, 5.26, 27.39], [0.06, 3.7, 26.78]], "largest_force_eV_per_A": 0.03}, "notes_on_the_results": {"warnings": ["Lu₂Sn₂O₇'s bare levels, and so the dipole, are those of its partly filled plane, and may be far from a real surface's. So may the line-up, where the crystals hardly bond."]}, "run_times": ["structure search with the learned potential PET-MAD and D3 (218 atoms): 1,088 s on 16 vCPUs (AMD EPYC).", "r²SCAN+rVV10 potentials and edges of a bulk crystal in our DFT code (22 atoms): 13 s on 16 vCPUs (Intel Xeon).", "HSE06 band edges of a bulk crystal in our DFT code (22 atoms): 126 s on 60 vCPUs (AMD EPYC).", "r²SCAN+rVV10 potentials and edges of a bulk crystal in our DFT code (12 atoms): 6 s on 16 vCPUs (AMD EPYC).", "HSE06 band edges of a bulk crystal in our DFT code (12 atoms): 31 s on 16 vCPUs (Intel Xeon).", "r²SCAN+rVV10 relaxation of a slab in our DFT code, 2 runs (110 to 218 atoms): 177 to 2,902 s each on 16 vCPUs (AMD EPYC).", "r²SCAN+rVV10 single point of a slab in our DFT code, 2 runs (110 to 218 atoms): 199 to 1,936 s each on 16 vCPUs (AMD EPYC).", "r²SCAN+rVV10 relaxation of a slab in our DFT code (108 atoms): 34 s on 16 vCPUs (AMD EPYC).", "r²SCAN+rVV10 single point of a slab in our DFT code (108 atoms): 87 s on 16 vCPUs (AMD EPYC)."]}